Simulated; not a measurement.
{"property": "how strain changes a point defect's energies", "host": "SiGe ordered as zinc blende", "formula": "SiGe", "defect": "Zr on a site of Si", "symbol": "Zr_Si", "method": "Plane-wave PAW DFT, in a supercell of 256 sites with one k-point away from Γ, Gaussian smearing of 0.01 eV and no symmetry, at 0 K and without vibrations, dispersion or spin–orbit coupling. Each charge starts from its own lowest site, structure and spin, which a search of many sites, rebonded shapes and random moves had found in r²SCAN and HSE06, without strain. Other low shapes or spins were tried again here, and any that came lower was taken. HSE06 relaxed the atoms to 0.005 eV/Å without strain, and to 0.01 at each strain of the series. DD-r²SCAN and r²SCAN each moved the atoms again, without strain. Each method has its own lattice and elastic constants, and its cutoff's middle is 390 eV in HSE06, 450 eV in DD-r²SCAN and 450 eV in r²SCAN. DD-r²SCAN is a dielectric-dependent global hybrid on r²SCAN, whose 7.7% of exact exchange is the inverse of r²SCAN's optical permittivity. G₀W₀ gives only the slope of the host's gap, on r²SCAN's orbitals and lattice and among 6×6×6 k-points. Each relaxed cell was searched for lower electronic states. A strained one starts from the unstrained structure and magnetic order, so another form may come lower under strain. Dipoles come from the stress less the perfect supercell's, averaged over the defect's own symmetry.", "known_error": "Against measurements, and as a share of their mean size, HSE06 missed the volumes of 12 dopants in Si, Ge, GaAs and diamond by 20% on average, the pressure shifts of 16 levels in Si, Ge, GaAs and InP by 19%, and the traceless dipoles of 6 defects in Si and diamond by 26%, with every clear sign right. Most of those levels' shifts are largely the band's own. No other host was checked, and so no oxide or nitride.", "definitions": "Strain and stress are positive in tension. The conventional cell's a lies along x and its b in the plane of x and y, and tensors are listed as xx, yy, zz, yz, xz and xy. The elastic dipole is minus the formation energy's slope in the strain, with the atoms' chemical potentials fixed. The relaxation volume is that energy's slope in the pressure, where 1 Å³ is 6.24 meV/GPa. It's the crystal's change of volume at a fixed number of sites. An atom's listed neighbours are only its nearest, and may leave out bonds that are over about a tenth longer. Under biaxial strain the crystal is a film on the named plane with a free face, and under uniaxial stress a bar along the named direction with free sides, both by linear elasticity. Slopes are for the printed orientation under each equivalent plane or direction. The series takes at each sign the one that lowers the energy most, as if the defect could turn.", "notes": [], "host_crystal": {"space_group": "F-43m", "a_b_c_Å": {"HSE06": [5.551, 5.551, 5.551], "DD-r²SCAN": [5.539, 5.539, 5.539], "r²SCAN": [5.547, 5.547, 5.547]}, "volume_per_atom_Å3": {"HSE06": 21.38, "DD-r²SCAN": 21.24, "r²SCAN": 21.33}, "bulk_modulus_GPa": {"HSE06": 85, "DD-r²SCAN": 87, "r²SCAN": 84}, "elastic_constants_in_HSE06_GPa": {"C11": 150, "C12": 53, "C44": 76}, "band_gap_eV": {"HSE06": 1.1, "DD-r²SCAN": 1.08, "r²SCAN": 0.77}, "gap_under_pressure_meV_per_GPa": {"HSE06": -17.6, "DD-r²SCAN": -16.5, "r²SCAN": -17.5, "G₀W₀": -11.4}}, "states": [{"charge": 0, "net_spin_μB": 0, "structure_in_HSE06": {"point_group_within_0.04_Å": "3m", "in_words": "One Zr has 3 Ge at 2.56 Å and 1 Ge at 2.89 Å, and lies 0.91 Å from a site of Si, which in the perfect crystal has 4 neighbours at a mean 2.40 Å. The host's other largest moves are Ge by 0.42 Å, Ge by 0.31 Å, Ge by 0.31 Å and Ge by 0.31 Å.", "nearest_atoms_Å": ["Zr 0.00 0.00 0.00", "Ge 2.21 -0.92 -0.92", "Ge -0.92 2.21 -0.92", "Ge -0.92 -0.92 2.21", "Ge 1.67 1.67 1.67"]}, "Bader_charges_and_volumes_in_HSE06": "Zr +1.48 e and 17.4 Å³; the perfect host's Ge -0.29 e and 23.2 Å³; the perfect host's Si +0.29 e and 19.6 Å³", "elastic_dipole_eV": {"HSE06": [3.9, 3.9, 3.9, -5.6, -5.6, -5.6], "DD-r²SCAN": [4.4, 4.4, 4.4, -5.6, -5.6, -5.6], "r²SCAN": [4.2, 4.2, 4.2, -5.5, -5.5, -5.5]}, "relaxation_volume_Å3": {"HSE06": 7.3, "DD-r²SCAN": 8.2, "r²SCAN": 8.0}, "slopes_of_the_formation_energy": {"meV_per_%_of_biaxial_strain": {"(0 0 1), (0 1 0), (1 0 0)": {"HSE06": -50, "DD-r²SCAN": -57, "r²SCAN": -55}}, "meV_per_%_of_strain_under_uniaxial_stress": {"[1 1 0], [0 1 1], [1 0 1]": {"HSE06": 34, "DD-r²SCAN": 30, "r²SCAN": 31}, "[1 -1 0], [1 0 -1], [0 1 -1]": {"HSE06": -82, "DD-r²SCAN": -86, "r²SCAN": -84}}}}], "agreement_of_the_methods": "Each of the defect's volumes and slopes has 3 methods. Of the 4 that aren't close to zero, they agree on every sign, and their range is a median 10% of the largest size.", "series_in_HSE06": {"hydrostatic_pressure": {"volume_change_%": [-1.5, 0.0, 1.5], "pressure_GPa": [1.32, 0.0, -1.23], "band_gap_eV": [1.074, 1.096, 1.118], "charge_0": {"change_in_formation_energy_meV": [56, 0, -61], "mean_distance_from_Zr_to_its_3_nearest_Ge_Å": [2.555, 2.563, 2.572]}}, "biaxial_strain_on_(0 0 1)_unless_another_is_named": {"strain_%": [-2.0, -1.0, 0.0, 1.0, 2.0], "stress_GPa": [-3.53, -1.71, 0.0, 1.6, 3.09], "volume_change_per_unit_strain": 1.29, "band_gap_eV": [0.855, 0.977, 1.096, 0.923, 0.755], "charge_0": {"change_in_formation_energy_meV": [56, 40, 0, -61, -142], "mean_distance_from_Zr_to_its_3_nearest_Ge_Å": [2.551, 2.556, 2.563, 2.571, 2.579]}}, "uniaxial_stress_along_[1 1 0]_unless_another_is_named": {"strain_%": [-1.0, 0.0, 1.0], "stress_GPa": [-1.62, 0.0, 1.55], "volume_change_per_unit_strain": 0.62, "band_gap_eV": [0.991, 1.096, 1.006], "charge_0": {"direction": ["[1 1 0]", null, "[1 -1 0]"], "change_in_formation_energy_meV": [-41, 0, -85], "mean_distance_from_Zr_to_its_3_nearest_Ge_Å": [2.563, 2.563, 2.57]}}}, "run_times": ["r²SCAN relaxation and search for lower states of the perfect supercell, in the DFT code (256 atoms): 131 s on 32 vCPUs (AMD EPYC).", "r²SCAN relaxation, in the DFT code, 2 runs (256 atoms): 117 to 255 s each on 16 vCPUs (AMD EPYC, Intel Xeon).", "HSE06 relaxation and search for lower states of the perfect supercell, in the DFT code (256 atoms): 55 s on one H200.", "HSE06 relaxation and search for lower states, in the DFT code (256 atoms): 60 s on one H200.", "HSE06 relaxations and searches for lower states under strain of the perfect supercell, in the DFT code, 4 runs (256 atoms): 92 to 180 s each on one H200.", "HSE06 relaxations and searches for lower states under strain, in the DFT code (256 atoms): 468 s on one H200.", "DD-r²SCAN relaxation and search for lower states of the perfect supercell, in the DFT code (256 atoms): 74 s on one H200.", "DD-r²SCAN relaxation and search for lower states, in the DFT code (256 atoms): 80 s on one H200.", "r²SCAN relaxation and search for lower states, in the DFT code (256 atoms): 421 s on 32 vCPUs (Intel Xeon)."]}